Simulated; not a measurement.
{"material": "P2/c MgWO₄(010) on F-43m GaN(110)", "family": "junctions of semiconductors and insulators", "design": {"substrate": "GaN F-43m", "film": "MgWO4", "fit": 1}, "method": "One abrupt interface between two stoichiometric slabs in vacuum, at 0 K, with the film strained to the substrate. Indices are on the axes of each space group's standard setting. Each crystal was relaxed beforehand in r²SCAN+rVV10 in VASP. The learned potential PET-MAD ranked its faces and endings, and with D3 chose the arrangement, and but for magnetic metals and some other magnets set the film's thinning and inner displacements and each slab's far face, which DFT holds as they are. r²SCAN+rVV10 in our DFT code (PAW, 480 eV, dipole correction) relaxed up to 6 Å on each side of the interface, and the same atoms of each slab alone, for up to three pairs of endings. The values are those of the pair with the highest work of separation less the cost of its two cuts, which is the potential's less what the bare slabs gain in DFT. Band edges are those of the unstrained bulk crystals in HSE06, plus any spin–orbit shift from r²SCAN in VASP, lined up by the atoms' potentials in each slab's middle, and followed to the interface along any field there.", "check_against_measurements": {"summary": "The valence offsets were compared with published measurements on 103 pairs, whatever face was measured, and the conduction offsets on 40, many of them derived from measured gaps. They were 0.91 and 0.93 eV off (root mean square). Half of the valence offsets were within 0.38 eV, but 19 missed by over 1 eV, and the worst by 3.9 eV. Sorted afterwards, those with a face that is said to be made neutral by a partly filled plane, or with a warning of a field, did no better than predicting no change, and those with a gap of over 6 eV were about 1.2 eV off. The work and the dipole are unchecked. About a fifth of the library was added after this comparison: most of its magnets, ordered alloys and semimetals, every crystal of over 24 atoms, and those with Pr, Nd or a noble gas.", "properties": {"valence offset": {"bar": "missed, with a mean error in a change of 0.92 eV, against a bar of 0.35 and 1.76 for predicting no change", "least_change_taken_as_resolved": "0.95 eV"}, "conduction offset": {"bar": "missed, with a mean error in a change of 0.70 eV, against a bar of 0.35 and 1.42 for predicting no change", "least_change_taken_as_resolved": "0.95 eV"}}}, "known_limit": "Our DFT code often warns that a k-mesh, which is shifted off Γ, lacks the crystal's symmetry. For 107 bulk crystals with that warning, the HSE06 gaps were within 0.1 eV of VASP's. Its effect on the slabs is untested.", "warnings": ["Nothing tests how far the two crystals would react in time, or whether this interface could be grown. Other faces, endings or oxygen contents can give very different values."], "substrate": {"formula": "GaN", "space_group": "F-43m", "lattice_lengths_A": [4.497, 4.497, 4.497], "face": "(110)", "cells_in_the_ending": 1, "outer_planes_before_relaxing": "GaN, GaN at 1.6 Å", "on_the_relaxed_bare_face": "each element's outermost atom lies at a depth of 0.0 Å for N and 0.2 Å for Ga", "hse06_gap_eV": 3.0, "r2scan_rvv10_gap_without_spin_orbit_coupling_eV": 2.14, "spin_orbit_coupling_included": true, "bare_ionisation_energy_eV": 6.67, "bare_electron_affinity_eV": 3.66}, "film": {"formula": "MgWO4", "space_group": "P2/c", "lattice_lengths_A": [4.658, 5.651, 4.908], "face": "(010)", "cells_in_the_ending": 1, "outer_planes_before_relaxing": "MgO₂, W at 1.1 Å, O₂ at 1.5 Å, O₂ at 2.7 Å", "on_the_relaxed_bare_face": "each element's outermost atom lies at a depth of 0.0 Å for O, 0.5 Å for Mg and 1.1 Å for W", "note": "The lattice lengths are the unstrained crystal's, and the bare levels the strained film's.", "hse06_gap_eV": 4.81, "r2scan_rvv10_gap_without_spin_orbit_coupling_eV": 3.78, "spin_orbit_coupling_included": true, "bare_ionisation_energy_eV": 7.81, "bare_electron_affinity_eV": 3.0}, "fit": "2 cells of MgWO₄(010) on 3 of GaN(110), with [100] along [001], in 42.9 Å² and 168 atoms; the film is strained by −2.6% and −3.6% in the plane and +3.3% along its normal", "values": {"valence_offset_eV": -1.86, "conduction_offset_eV": -0.05, "work_of_separation_J_per_m2": 0.79, "shortest_distance_across_A": 2.05, "interface_dipole_eV": -0.72, "alignment": "between types I and II, as the two conduction edges are nearly level"}, "standard_errors": {}, "definitions": {"valence_offset_eV": "The film's valence edge less the substrate's.", "conduction_offset_eV": "The film's conduction edge less the substrate's.", "work_of_separation_J_per_m2": "The energy to part the interface into two relaxed slabs, with the film still strained.", "shortest_distance_across_A": "The shortest distance between an atom of the substrate and one of the film.", "interface_dipole_eV": "How far joining raises the film's levels against the substrate's, from where a common vacuum level puts them."}, "search": ["the learned potential PET-MAD, with D3's dispersion, relaxed 32 placings, and has a work of separation of 0.80 J/m² for this one", "GaN ends, before relaxing and in one cell of its face, in GaN, GaN at 1.6 Å", "MgWO₄ ends, before relaxing and in one cell of its face, in MgO₂, W at 1.1 Å, O₂ at 1.5 Å, O₂ at 2.7 Å"], "other_endings": [], "bonding": "shortest distance across 2.05 Å (O–Ga, the film's atom first); contacts within 1.17 times their covalent radii and 0.7 Å of both atoms' shortest: O–Ga 4.7 per nm² at 2.05–2.10 Å, Mg–N 4.7 per nm² at 2.27–2.28 Å, Mg–Ga 2.3 per nm² at 2.97 Å", "structure": {"cell_A": [[0.0, 4.497, 0.0], [-9.539, 0.0, 0.0], [0.0, 0.0, 56.0]], "symbols": "Ga N Ga N Ga N Ga N Ga N Ga N Ga N Ga N Ga N Ga N Ga N Ga N Ga N Ga N Ga N Ga N Ga N Ga N Ga N Ga N Ga N Ga N Ga N Ga N Ga N Ga N Ga N Ga N Ga N Ga N Ga N Ga N Ga N Ga N Ga N Ga N O O Mg W O O O O W Mg O O O O Mg W O O O O W Mg O O O O Mg W O O O O W Mg O O O O Mg W O O O O W Mg O O O O Mg W O O O O W Mg O O O O Mg W O O O O W Mg O O O O Mg W O O O O W Mg O O O O Mg W O O O O W Mg O O", "substrate_atoms": 72, "positions_from_the_learned_potential_A": [[-4.77, 2.47, 7.49], [-3.18, 3.36, 7.26], [-6.36, 0.02, 8.82], [-4.77, 1.12, 8.86], [-4.77, 2.26, 10.47], [-6.36, 3.38, 10.44], [-6.36, 0.0, 12.03], [-4.77, 1.12, 12.03], [-4.77, 2.25, 13.62], [-6.36, 3.37, 13.62], [-3.18, 0.0, 15.21], [-4.77, 1.12, 15.21], [-4.77, 2.25, 16.8], [-3.18, 3.37, 16.8], [-6.36, 0.0, 18.39], [-4.77, 1.12, 18.39], [-4.78, 2.26, 19.95], [-6.38, 3.37, 19.98], [-6.38, 0.0, 21.56], [-4.78, 1.11, 21.48], [-4.78, 2.26, 23.06], [-6.37, 3.32, 23.14], [-6.26, 0.05, 24.61], [-4.76, 1.11, 24.53], [-1.59, 2.47, 7.49], [-9.54, 3.36, 7.26], [-3.18, 0.02, 8.82], [-1.59, 1.12, 8.86], [-1.59, 2.26, 10.47], [-3.18, 3.38, 10.44], [-3.18, 0.0, 12.03], [-1.59, 1.12, 12.03], [-1.59, 2.25, 13.62], [-3.18, 3.37, 13.62], [-0.0, 0.0, 15.21], [-1.59, 1.12, 15.21], [-1.59, 2.25, 16.8], [-0.0, 3.37, 16.8], [-3.18, 0.0, 18.39], [-1.59, 1.12, 18.39], [-1.57, 2.25, 19.98], [-3.17, 3.35, 19.94], [-3.18, 0.02, 21.47], [-1.57, 1.13, 21.58], [-1.58, 2.29, 23.18], [-3.18, 3.35, 23.03], [-3.21, 0.21, 24.33], [-1.69, 1.19, 24.76], [-7.95, 2.47, 7.49], [-6.36, 3.36, 7.26], [-9.54, 0.02, 8.82], [-7.95, 1.12, 8.86], [-7.95, 2.26, 10.47], [-9.54, 3.38, 10.44], [0.0, 0.0, 12.03], [-7.95, 1.12, 12.03], [-7.95, 2.25, 13.62], [0.0, 3.37, 13.62], [-6.36, 0.0, 15.21], [-7.95, 1.12, 15.21], [-7.95, 2.25, 16.8], [-6.36, 3.37, 16.8], [0.0, 0.0, 18.39], [-7.95, 1.12, 18.39], [-7.96, 2.24, 20.01], [-9.53, 3.38, 20.01], [-9.53, 4.48, 21.63], [-7.96, 1.13, 21.63], [-7.95, 2.22, 23.31], [-0.0, 3.38, 23.29], [-0.05, 0.2, 24.8], [-7.87, 1.0, 24.85], [-6.34, 2.36, 48.74], [-8.08, 0.03, 48.74], [-0.06, 1.19, 48.23], [-7.21, 3.44, 47.63], [-8.69, 2.42, 47.08], [-0.97, 4.47, 47.08], [-8.11, 4.46, 45.91], [-6.32, 2.43, 45.91], [-0.06, 3.44, 45.42], [-7.21, 1.19, 44.57], [-0.79, 0.1, 44.28], [-8.86, 2.29, 44.28], [-6.49, 2.3, 42.87], [-7.92, 0.1, 42.88], [-0.06, 1.19, 42.61], [-7.21, 3.44, 41.71], [-8.73, 2.43, 41.26], [-0.92, 4.46, 41.26], [-8.07, 4.46, 40.06], [-6.35, 2.43, 40.05], [-0.06, 3.44, 39.61], [-7.21, 1.19, 38.71], [-0.77, 0.1, 38.44], [-8.88, 2.3, 38.45], [-6.49, 2.3, 37.04], [-7.92, 0.1, 37.04], [-0.06, 1.19, 36.77], [-7.21, 3.44, 35.88], [-8.73, 2.43, 35.43], [-0.92, 4.46, 35.43], [-8.07, 4.46, 34.22], [-6.35, 2.43, 34.22], [-0.06, 3.44, 33.77], [-7.21, 1.19, 32.87], [-0.77, 0.1, 32.61], [-8.88, 2.3, 32.61], [-6.46, 2.29, 31.21], [-7.91, 0.1, 31.2], [-0.06, 1.18, 30.97], [-7.17, 3.45, 30.06], [-8.72, 2.42, 29.67], [-0.95, 4.47, 29.58], [-8.06, 4.44, 28.42], [-6.31, 2.33, 28.39], [-0.03, 3.38, 28.04], [-7.25, 1.16, 27.04], [-0.71, 4.41, 26.7], [-8.85, 2.21, 26.97], [-1.57, 2.36, 48.74], [-3.31, 0.03, 48.74], [-4.83, 1.19, 48.23], [-2.44, 3.44, 47.63], [-3.92, 2.42, 47.08], [-5.74, 4.47, 47.08], [-3.34, 4.46, 45.91], [-1.55, 2.43, 45.91], [-4.83, 3.44, 45.42], [-2.44, 1.19, 44.57], [-5.56, 0.1, 44.28], [-4.09, 2.29, 44.28], [-1.72, 2.3, 42.87], [-3.16, 0.1, 42.88], [-4.83, 1.19, 42.61], [-2.44, 3.44, 41.71], [-3.96, 2.43, 41.26], [-5.69, 4.46, 41.26], [-3.3, 4.46, 40.06], [-1.58, 2.43, 40.05], [-4.83, 3.44, 39.61], [-2.44, 1.19, 38.71], [-5.54, 0.1, 38.44], [-4.11, 2.3, 38.45], [-1.72, 2.3, 37.04], [-3.16, 0.1, 37.04], [-4.83, 1.19, 36.77], [-2.44, 3.44, 35.88], [-3.96, 2.43, 35.43], [-5.69, 4.46, 35.43], [-3.3, 4.46, 34.22], [-1.58, 2.43, 34.22], [-4.83, 3.44, 33.77], [-2.44, 1.19, 32.87], [-5.54, 0.1, 32.61], [-4.11, 2.3, 32.61], [-1.73, 2.31, 31.18], [-3.18, 0.12, 31.17], [-4.83, 1.19, 30.93], [-2.47, 3.44, 30.03], [-3.98, 2.44, 29.58], [-5.67, 4.44, 29.55], [-3.34, 4.47, 28.27], [-1.6, 2.4, 28.42], [-4.83, 3.38, 27.86], [-2.26, 1.21, 26.96], [-5.85, 4.26, 26.61], [-3.93, 2.3, 26.83]], "relaxed_positions_A": [[-4.77, 2.47, 7.49], [-3.18, 3.36, 7.26], [-6.36, 0.02, 8.82], [-4.77, 1.12, 8.86], [-4.77, 2.26, 10.47], [-6.36, 3.38, 10.44], [-6.36, 0.0, 12.03], [-4.77, 1.12, 12.03], [-4.77, 2.25, 13.62], [-6.36, 3.37, 13.62], [-3.18, 0.0, 15.21], [-4.77, 1.12, 15.21], [-4.77, 2.25, 16.8], [-3.18, 3.37, 16.8], [-6.36, 0.0, 18.39], [-4.77, 1.12, 18.39], [-4.78, 2.26, 19.95], [-6.38, 3.37, 19.98], [-6.38, 0.0, 21.56], [-4.78, 1.11, 21.49], [-4.78, 2.26, 23.07], [-6.37, 3.33, 23.14], [-6.26, 0.07, 24.6], [-4.76, 1.13, 24.56], [-1.59, 2.47, 7.49], [-9.54, 3.36, 7.26], [-3.18, 0.02, 8.82], [-1.59, 1.12, 8.86], [-1.59, 2.26, 10.47], [-3.18, 3.38, 10.44], [-3.18, 0.0, 12.03], [-1.59, 1.12, 12.03], [-1.59, 2.25, 13.62], [-3.18, 3.37, 13.62], [0.0, 0.0, 15.21], [-1.59, 1.12, 15.21], [-1.59, 2.25, 16.8], [0.0, 3.37, 16.8], [-3.18, 0.0, 18.39], [-1.59, 1.12, 18.39], [-1.57, 2.24, 19.99], [-3.17, 3.36, 19.95], [-3.18, 0.03, 21.47], [-1.57, 1.13, 21.59], [-1.59, 2.29, 23.19], [-3.18, 3.36, 23.04], [-3.21, 0.21, 24.35], [-1.69, 1.2, 24.78], [-7.95, 2.47, 7.49], [-6.36, 3.36, 7.26], [-9.54, 0.02, 8.82], [-7.95, 1.12, 8.86], [-7.95, 2.26, 10.47], [-9.54, 3.38, 10.44], [0.0, 0.0, 12.03], [-7.95, 1.12, 12.03], [-7.95, 2.25, 13.62], [0.0, 3.37, 13.62], [-6.36, 0.0, 15.21], [-7.95, 1.12, 15.21], [-7.95, 2.25, 16.8], [-6.36, 3.37, 16.8], [0.0, 0.0, 18.39], [-7.95, 1.12, 18.39], [-7.96, 2.24, 20.01], [-9.53, 3.38, 20.01], [-9.53, 4.49, 21.63], [-7.96, 1.14, 21.63], [-7.95, 2.22, 23.31], [0.0, 3.39, 23.3], [-0.05, 0.21, 24.8], [-7.87, 1.01, 24.86], [-6.33, 2.35, 48.77], [-8.07, 0.02, 48.77], [-0.05, 1.19, 48.26], [-7.2, 3.44, 47.66], [-8.68, 2.42, 47.11], [-0.96, 4.46, 47.11], [-8.1, 4.46, 45.94], [-6.31, 2.42, 45.94], [-0.05, 3.44, 45.44], [-7.2, 1.19, 44.6], [-0.78, 0.1, 44.3], [-8.85, 2.28, 44.3], [-6.48, 2.29, 42.9], [-7.92, 0.09, 42.9], [-0.05, 1.19, 42.64], [-7.2, 3.44, 41.74], [-8.73, 2.42, 41.29], [-0.91, 4.45, 41.29], [-8.06, 4.45, 40.09], [-6.34, 2.42, 40.08], [-0.05, 3.44, 39.64], [-7.2, 1.19, 38.74], [-0.76, 0.09, 38.47], [-8.87, 2.29, 38.47], [-6.48, 2.29, 37.07], [-7.92, 0.09, 37.07], [-0.05, 1.19, 36.8], [-7.2, 3.44, 35.9], [-8.73, 2.42, 35.46], [-0.91, 4.45, 35.46], [-8.06, 4.45, 34.25], [-6.34, 2.42, 34.25], [-0.05, 3.44, 33.8], [-7.2, 1.19, 32.9], [-0.76, 0.09, 32.64], [-8.87, 2.29, 32.64], [-6.45, 2.28, 31.23], [-7.9, 0.09, 31.22], [-0.05, 1.17, 30.98], [-7.17, 3.43, 30.08], [-8.71, 2.42, 29.69], [-0.93, 4.46, 29.61], [-8.05, 4.43, 28.44], [-6.3, 2.33, 28.42], [-0.02, 3.38, 28.05], [-7.23, 1.15, 27.05], [-0.71, 4.4, 26.71], [-8.84, 2.21, 26.99], [-1.56, 2.35, 48.77], [-3.3, 0.02, 48.77], [-4.82, 1.19, 48.26], [-2.43, 3.44, 47.66], [-3.91, 2.42, 47.11], [-5.73, 4.46, 47.11], [-3.33, 4.46, 45.94], [-1.54, 2.42, 45.94], [-4.82, 3.44, 45.44], [-2.43, 1.19, 44.6], [-5.55, 0.1, 44.3], [-4.08, 2.28, 44.3], [-1.72, 2.29, 42.9], [-3.15, 0.09, 42.9], [-4.82, 1.19, 42.64], [-2.43, 3.44, 41.74], [-3.96, 2.42, 41.29], [-5.68, 4.45, 41.29], [-3.29, 4.45, 40.09], [-1.57, 2.42, 40.08], [-4.82, 3.44, 39.64], [-2.43, 1.19, 38.74], [-5.53, 0.09, 38.47], [-4.1, 2.29, 38.47], [-1.72, 2.29, 37.07], [-3.15, 0.09, 37.07], [-4.82, 1.19, 36.8], [-2.43, 3.44, 35.9], [-3.96, 2.42, 35.46], [-5.68, 4.45, 35.46], [-3.29, 4.45, 34.25], [-1.57, 2.42, 34.25], [-4.82, 3.44, 33.8], [-2.43, 1.19, 32.9], [-5.53, 0.09, 32.64], [-4.1, 2.29, 32.64], [-1.71, 2.3, 31.21], [-3.17, 0.11, 31.2], [-4.82, 1.18, 30.94], [-2.46, 3.43, 30.05], [-3.97, 2.44, 29.6], [-5.67, 4.43, 29.58], [-3.33, 4.47, 28.3], [-1.58, 2.39, 28.44], [-4.82, 3.38, 27.88], [-2.26, 1.21, 26.97], [-5.82, 4.27, 26.63], [-3.93, 2.29, 26.86]], "largest_force_eV_per_A": 0.014}, "run_times": ["structure search with the learned potential PET-MAD and D3 (168 atoms): 344 s on 16 vCPUs (AMD EPYC).", "r²SCAN+rVV10 potentials and edges of a bulk crystal in our DFT code, 2 runs (2 to 12 atoms): 5 to 6 s each on 16 vCPUs (AMD EPYC).", "HSE06 band edges of a bulk crystal in our DFT code, 2 runs (2 to 12 atoms): 4 to 13 s each on 16 vCPUs (AMD EPYC).", "r²SCAN+rVV10 relaxation of a slab in our DFT code, 3 runs (72 to 168 atoms): 52 to 1,543 s each on 16 vCPUs (AMD EPYC, Intel Xeon).", "r²SCAN+rVV10 single point of a slab in our DFT code, 3 runs (72 to 168 atoms): 30 to 362 s each on 16 vCPUs (AMD EPYC, Intel Xeon)."]}